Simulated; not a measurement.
{"material": "Pm-3m RuAl(100) on P6₃mc InN(11-20)", "family": "metals on semiconductors and insulators", "design": {"substrate": "InN", "film": "RuAl", "fit": 1}, "method": "One abrupt interface between two stoichiometric slabs in vacuum, at 0 K, with the film strained to the substrate. Indices are on the axes of each space group's standard setting. Each crystal was relaxed beforehand in r²SCAN+rVV10 in VASP. The learned potential PET-MAD ranked its faces and endings, and with D3 chose the arrangement, and but for magnetic metals and some other magnets set the film's thinning and inner displacements and each slab's far face, which DFT holds as they are. r²SCAN+rVV10 in our DFT code (PAW, 480 eV, dipole correction) relaxed up to 6 Å on each side of the interface, and the same atoms of each slab alone, for up to three pairs of endings. The values are those of the pair with the highest work of separation less the cost of its two cuts, which is the potential's less what the bare slabs gain in DFT. Band edges are those of the unstrained bulk crystals in HSE06, plus any spin–orbit shift from r²SCAN in VASP, lined up by the atoms' potentials in each slab's middle, and followed to the interface along any field there.", "check_against_measurements": {"summary": "The barriers were compared with published measurements on 249 pairs, whatever face was measured and with a pair's two barriers related by its measured gap, and were 0.45 eV off for electrons and 0.53 for holes (root mean square), with the largest misses on wide gaps. Their differences between two substrates under one metal beat predicting none, though for electrons only narrowly without the gaps of over 5 eV, but those between two metals on one substrate didn't: they were 0.44 eV off against 0.38, though 70% of those measured at 0.2 eV or more had the right sign. The works were compared with those of 62 pairs, mostly from liquid drops on ceramics or glass and then raised by 28% (the median by which the solid metals' calculated surface energies exceed their liquids' measured surface tensions), and were 0.76 J/m² too high on average, most of all on nitrides, SiC and diamond, and their differences were worse than predicting none (1.04 against 0.54 J/m²). The dipole is unchecked. Where two metals' barriers were calculated to differ by 0.65 eV or more, the measured difference was typically a third of that, so a ranking of metals is the calculation's, and may not hold in real contacts. The 25 electron barriers that were calculated at 0.6 eV or less, with 1.5 eV or more for holes, were 0.5 eV too low on average. About a fifth of the library was added after this comparison: most of its magnets, ordered alloys and semimetals, every crystal of over 24 atoms, and those with Pr, Nd or a noble gas. Eleven electron barriers with those metals, seven of them Cr's, were then 0.77 eV off, or 0.43 without Cr on BN, which was 2.2 eV too low. Three more were stopped unfinished.", "properties": {"electron barrier": {"bar": "missed, with an error in a change of substrate of 0.63 eV, against a bar of 0.40 and 1.31 for predicting no change", "least_change_taken_as_resolved": "0.65 eV"}, "hole barrier": {"bar": "missed, with an error in a change of substrate of 0.80 eV, against a bar of 0.40 and 1.71 for predicting no change", "least_change_taken_as_resolved": "0.8 eV"}}, "failed": {"a barrier's change between two metals on one substrate": "an error of 0.44 eV, against a bar of 0.40 and 0.38 for predicting no change", "work of separation": "an error in a change of 1.04 J/m², against a bar of 0.45 and 0.54 for predicting no change"}}, "known_limit": "Against measurements of liquid metals on crystals with a gap, this method's works of separation did worse than predicting no change. They are those of ideal, clean faces, and can be many times the measured ones, above all on diamond, SiC and nitrides.", "warnings": ["Nothing tests whether the two crystals would react, or whether this interface could be grown. Other faces, endings or oxygen contents can give very different values."], "caution": "Some of these results are doubtful; see the notes after them.", "substrate": {"formula": "InN", "space_group": "P6_3mc", "lattice_lengths_A": [3.54, 3.54, 5.723], "face": "(11-20)", "cells_in_the_ending": 1, "outer_planes_before_relaxing": "In₂N₂, In₂N₂ at 1.8 Å", "hse06_gap_eV": 0.68, "r2scan_rvv10_gap_without_spin_orbit_coupling_eV": 0.04, "spin_orbit_coupling_included": true, "bare_ionisation_energy_eV": 5.95, "bare_electron_affinity_eV": 5.27}, "film": {"formula": "RuAl", "space_group": "Pm-3m", "lattice_lengths_A": [2.979, 2.979, 2.979], "face": "(100)", "cells_in_the_ending": 1, "outer_planes_before_relaxing": "Ru, Al at 1.5 Å, Ru at 3.0 Å", "note": "The lattice lengths are the unstrained crystal's, and the bare levels the strained film's.", "bare_work_function_eV": 4.62}, "fit": "4 cells of RuAl(100) on 1 of InN(11-20), with [001] along [0001], in 35.1 Å² and 84 atoms; the film is strained by +2.9% and −3.9% in the plane and +0.8% along its normal", "values": {"electron_barrier_eV": -0.89, "hole_barrier_eV": 1.57, "work_of_separation_J_per_m2": 3.52, "shortest_distance_across_A": 1.92, "interface_dipole_eV": 0.23}, "standard_errors": {"electron_barrier_eV": 0.89, "hole_barrier_eV": 0.89, "interface_dipole_eV": 0.89}, "definitions": {"electron_barrier_eV": "The substrate's conduction edge less the Fermi level.", "hole_barrier_eV": "The Fermi level less the substrate's valence edge.", "work_of_separation_J_per_m2": "The energy to part the interface into two relaxed slabs, with the film still strained.", "shortest_distance_across_A": "The shortest distance between an atom of the substrate and one of the film.", "interface_dipole_eV": "How far joining raises the film's levels against the substrate's, from where a common vacuum level puts them.", "standard_errors": "Rough allowances for tied endings, a field in a slab, charge in r²SCAN's bands or a semimetal's gap on the k-mesh. They aren't statistical, and leave out the method's own error."}, "search": ["the learned potential PET-MAD, with D3's dispersion, relaxed 32 placings of 2 pairs of endings, and has a work of separation of 3.50 J/m² for this one", "InN ends, before relaxing and in one cell of its face, in In₂N₂, In₂N₂ at 1.8 Å", "RuAl ends, before relaxing and in one cell of its face, in Ru, Al at 1.5 Å, Ru at 3.0 Å"], "other_endings": ["in the same DFT with RuAl ending in Al, Ru at 1.5 Å, Al at 3.0 Å, which ranks 1.41 J/m² behind: electron barrier −0.80 eV, hole barrier 1.48 eV, dipole −1.29 eV and work of separation 2.15 J/m² (its joined cell's furthest atom, of Al, moved 0.24 Å; less sure, for charge in r²SCAN's own bands and a negative barrier)"], "bonding": "shortest distance across 1.92 Å (Ru–N, the film's atom first); contacts within 1.17 times their covalent radii and 0.7 Å of both atoms' shortest: Ru–N 11.4 per nm² at 1.92–2.07 Å, Ru–In 5.7 per nm² at 2.55–2.57 Å", "structure": {"cell_A": [[5.723, 0.0, 0.0], [0.0, 6.132, 0.0], [0.0, 0.0, 48.0]], "symbols": "In In N N In In N N In In N N In In N N In In N N In In N N In In N N In In N N In In N N In In N N In In N N In In N N In In N N Al Ru Al Ru Al Ru Al Ru Al Ru Al Ru Al Ru Al Ru Al Ru Al Ru Al Ru Al Ru Al Ru Al Ru Al Ru Al Ru", "substrate_atoms": 52, "positions_from_the_learned_potential_A": [[5.6, 3.88, 7.57], [2.74, 2.25, 7.57], [3.57, 4.13, 7.32], [0.71, 2.0, 7.32], [0.01, 0.99, 9.07], [2.87, 5.14, 9.07], [3.57, 1.03, 9.12], [0.71, 5.1, 9.12], [0.0, 4.08, 10.91], [2.87, 2.05, 10.91], [3.56, 4.1, 10.87], [0.7, 2.03, 10.87], [0.01, 1.02, 12.65], [2.87, 5.11, 12.65], [3.57, 1.02, 12.65], [0.7, 5.11, 12.65], [0.01, 4.09, 14.42], [2.87, 2.04, 14.42], [3.57, 4.09, 14.42], [0.7, 2.04, 14.42], [0.01, 1.02, 16.19], [2.87, 5.11, 16.19], [3.57, 1.02, 16.19], [0.7, 5.11, 16.19], [0.01, 4.09, 17.96], [2.87, 2.04, 17.96], [3.57, 4.09, 17.96], [0.7, 2.04, 17.96], [0.01, 1.02, 19.73], [2.87, 5.11, 19.73], [3.57, 1.02, 19.73], [0.7, 5.11, 19.73], [0.01, 4.09, 21.5], [2.87, 2.04, 21.5], [3.57, 4.09, 21.5], [0.7, 2.04, 21.5], [0.01, 1.02, 23.27], [2.87, 5.11, 23.27], [3.57, 1.02, 23.27], [0.7, 5.11, 23.27], [5.71, 4.08, 24.98], [2.86, 2.05, 25.01], [3.55, 4.09, 25.09], [0.7, 2.05, 25.08], [5.72, 1.04, 26.81], [2.89, 5.08, 26.89], [3.56, 1.0, 26.75], [0.74, 5.16, 26.65], [0.17, 4.45, 28.49], [3.02, 1.85, 28.62], [3.03, 4.01, 28.88], [0.17, 0.72, 29.07], [0.18, 2.1, 40.68], [4.47, 3.63, 39.4], [0.18, 2.1, 37.84], [4.47, 3.63, 36.38], [0.18, 2.1, 34.9], [4.46, 3.62, 33.41], [0.18, 2.15, 31.88], [4.37, 3.74, 30.4], [3.04, 2.1, 40.68], [1.61, 3.63, 39.4], [3.04, 2.1, 37.84], [1.61, 3.63, 36.38], [3.04, 2.08, 34.9], [1.61, 3.62, 33.41], [3.04, 2.1, 31.91], [1.71, 3.74, 30.42], [0.18, 5.17, 40.68], [4.47, 0.56, 39.4], [0.18, 5.16, 37.84], [4.47, 0.57, 36.38], [0.18, 5.16, 34.89], [4.49, 0.58, 33.39], [0.18, 5.12, 31.95], [4.54, 0.57, 30.39], [3.04, 5.17, 40.68], [1.61, 0.56, 39.4], [3.04, 5.16, 37.84], [1.61, 0.57, 36.38], [3.04, 5.18, 34.89], [1.59, 0.58, 33.38], [3.04, 5.18, 31.99], [1.54, 0.57, 30.38]], "relaxed_positions_A": [[5.6, 3.88, 7.57], [2.74, 2.25, 7.57], [3.57, 4.13, 7.32], [0.71, 2.0, 7.32], [0.01, 0.99, 9.07], [2.87, 5.14, 9.07], [3.57, 1.03, 9.12], [0.71, 5.1, 9.12], [0.0, 4.08, 10.91], [2.87, 2.05, 10.91], [3.56, 4.1, 10.87], [0.7, 2.03, 10.87], [0.01, 1.02, 12.65], [2.87, 5.11, 12.65], [3.57, 1.02, 12.65], [0.7, 5.11, 12.65], [0.01, 4.09, 14.42], [2.87, 2.04, 14.42], [3.57, 4.09, 14.42], [0.7, 2.04, 14.42], [0.01, 1.02, 16.19], [2.87, 5.11, 16.19], [3.57, 1.02, 16.19], [0.7, 5.11, 16.19], [0.01, 4.09, 17.96], [2.87, 2.04, 17.96], [3.57, 4.09, 17.96], [0.7, 2.04, 17.96], [0.01, 1.02, 19.73], [2.87, 5.11, 19.73], [3.57, 1.02, 19.73], [0.7, 5.11, 19.73], [0.01, 4.09, 21.5], [2.87, 2.04, 21.5], [3.57, 4.09, 21.5], [0.7, 2.04, 21.5], [0.01, 1.02, 23.27], [2.87, 5.11, 23.27], [3.57, 1.02, 23.27], [0.7, 5.11, 23.27], [5.71, 4.08, 25.0], [2.86, 2.05, 25.02], [3.56, 4.09, 25.09], [0.7, 2.06, 25.07], [5.73, 1.05, 26.82], [2.89, 5.08, 26.9], [3.58, 1.0, 26.74], [0.75, 5.18, 26.65], [0.17, 4.5, 28.53], [3.03, 1.84, 28.62], [3.02, 4.0, 28.87], [0.17, 0.71, 29.09], [0.17, 2.09, 40.7], [4.46, 3.62, 39.42], [0.17, 2.09, 37.87], [4.46, 3.62, 36.41], [0.17, 2.08, 34.92], [4.46, 3.62, 33.44], [0.16, 2.13, 31.9], [4.37, 3.69, 30.41], [3.03, 2.09, 40.7], [1.6, 3.62, 39.42], [3.03, 2.09, 37.87], [1.6, 3.62, 36.41], [3.03, 2.06, 34.91], [1.6, 3.62, 33.44], [3.04, 2.11, 31.94], [1.69, 3.66, 30.43], [0.17, 5.15, 40.7], [4.46, 0.55, 39.42], [0.17, 5.15, 37.87], [4.46, 0.55, 36.41], [0.17, 5.16, 34.91], [4.48, 0.56, 33.39], [0.18, 5.1, 31.92], [4.51, 0.54, 30.41], [3.03, 5.15, 40.7], [1.6, 0.55, 39.42], [3.03, 5.15, 37.87], [1.6, 0.55, 36.41], [3.03, 5.18, 34.91], [1.58, 0.56, 33.39], [3.03, 5.15, 31.97], [1.55, 0.56, 30.41]], "largest_force_eV_per_A": 0.024}, "notes_on_the_results": {"warnings": ["r²SCAN all but closes InN's gap, so its edges are less sure.", "The Fermi level has reached r²SCAN's own conduction band, whose carriers hold it back, so the barriers are less sure. The edges are read just behind the relaxed atoms.", "A negative barrier's size isn't reliable, since the edges were corrected after the charge had settled, and the k-mesh misses the band's extremum. It means that there is little or no barrier, and that the other is about the gap.", "The joined cell has rearranged, moving an atom of N in InN by 1.5 Å, and another search could end elsewhere."]}, "run_times": ["structure search with the learned potential PET-MAD and D3 (84 atoms): 128 s on 16 vCPUs (AMD EPYC).", "r²SCAN+rVV10 potentials and edges of a bulk crystal in our DFT code (4 atoms): 4 s on 16 vCPUs (AMD EPYC).", "HSE06 band edges of a bulk crystal in our DFT code (4 atoms): 6 s on 16 vCPUs (AMD EPYC).", "r²SCAN+rVV10 relaxation of a slab in our DFT code, 5 runs (32 to 84 atoms): 33 to 523 s each on 16 vCPUs (AMD EPYC, Intel Xeon).", "r²SCAN+rVV10 single point of a slab in our DFT code, 5 runs (32 to 84 atoms): 16 to 231 s each on 16 vCPUs (AMD EPYC, Intel Xeon)."]}